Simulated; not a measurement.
{"material": "Fm-3m HfO₂(111) on P6₃/m Ca₅P₃O₁₂F(0001)", "family": "junctions of semiconductors and insulators", "design": {"substrate": "Ca5P3O12F", "film": "HfO2 Fm-3m", "fit": 1}, "method": "One abrupt interface between two stoichiometric slabs in vacuum, at 0 K, with the film strained to the substrate. Indices are on the axes of each space group's standard setting. Each crystal was relaxed beforehand in r²SCAN+rVV10 in VASP. The learned potential PET-MAD ranked its faces and endings, and with D3 chose the arrangement, and but for magnetic metals and some other magnets set the film's thinning and inner displacements and each slab's far face, which DFT holds as they are. r²SCAN+rVV10 in our DFT code (PAW, 480 eV, dipole correction) relaxed up to 6 Å on each side of the interface, and the same atoms of each slab alone, for up to three pairs of endings. The values are those of the pair with the highest work of separation less the cost of its two cuts, which is the potential's less what the bare slabs gain in DFT. Band edges are those of the unstrained bulk crystals in HSE06, plus any spin–orbit shift from r²SCAN in VASP, lined up by the atoms' potentials in each slab's middle, and followed to the interface along any field there.", "check_against_measurements": {"summary": "The valence offsets were compared with published measurements on 103 pairs, whatever face was measured, and the conduction offsets on 40, many of them derived from measured gaps. They were 0.91 and 0.93 eV off (root mean square). Half of the valence offsets were within 0.38 eV, but 19 missed by over 1 eV, and the worst by 3.9 eV. Sorted afterwards, those with a face that is said to be made neutral by a partly filled plane, or with a warning of a field, did no better than predicting no change, and those with a gap of over 6 eV were about 1.2 eV off. The work and the dipole are unchecked. About a fifth of the library was added after this comparison: most of its magnets, ordered alloys and semimetals, every crystal of over 24 atoms, and those with Pr, Nd or a noble gas.", "properties": {"valence offset": {"bar": "missed, with a mean error in a change of 0.92 eV, against a bar of 0.35 and 1.76 for predicting no change", "least_change_taken_as_resolved": "0.95 eV"}, "conduction offset": {"bar": "missed, with a mean error in a change of 0.70 eV, against a bar of 0.35 and 1.42 for predicting no change", "least_change_taken_as_resolved": "0.95 eV"}}}, "known_limit": "Our DFT code often warns that a k-mesh, which is shifted off Γ, lacks the crystal's symmetry. For 107 bulk crystals with that warning, the HSE06 gaps were within 0.1 eV of VASP's. Its effect on the slabs is untested.", "warnings": ["Only those faces of Ca₅P₃O₁₂F that have small cells were tried, so it may have one of lower energy.", "Nothing tests how far the two crystals would react in time, or whether this interface could be grown. Other faces, endings or oxygen contents can give very different values."], "caution": "Some of these results are doubtful; see the notes after them.", "substrate": {"formula": "Ca5P3O12F", "space_group": "P6_3/m", "lattice_lengths_A": [9.32, 9.32, 6.859], "face": "(0001)", "cells_in_the_ending": 1, "outer_planes_before_relaxing": "Ca, O₃ at 0.5 Å, Ca₃P₃O₆F at 1.7 Å, O₃ at 3.0 Å (the cut goes through a plane of Ca₂, and leaves it partly filled, with Ca)", "on_the_relaxed_bare_face": "each element's outermost atom lies at a depth of 0.0 Å for Ca, 0.2 Å for O, 1.3 Å for F and 1.4 Å for P", "hse06_gap_eV": 7.54, "r2scan_rvv10_gap_without_spin_orbit_coupling_eV": 6.38, "spin_orbit_coupling_included": false, "bare_ionisation_energy_eV": 7.17, "bare_electron_affinity_eV": -0.37}, "film": {"formula": "HfO2", "space_group": "Fm-3m", "lattice_lengths_A": [5.038, 5.038, 5.038], "face": "(111)", "cells_in_the_ending": 1, "outer_planes_before_relaxing": "O, Hf at 0.7 Å, O at 1.5 Å, O at 2.9 Å", "on_the_relaxed_bare_face": "each element's outermost atom lies at a depth of 0.0 Å for O and 0.8 Å for Hf", "note": "The lattice lengths are the unstrained crystal's, and the bare levels the strained film's.", "hse06_gap_eV": 5.43, "r2scan_rvv10_gap_without_spin_orbit_coupling_eV": 4.29, "spin_orbit_coupling_included": true, "bare_ionisation_energy_eV": 7.94, "bare_electron_affinity_eV": 2.51}, "fit": "7 cells of HfO₂(111) on 1 of Ca₅P₃O₁₂F(0001), with [2-31] along [11-20], in 75.2 Å² and 273 atoms; the film is strained by −1.1% and −1.1% in the plane and +1.5% along its normal", "values": {"valence_offset_eV": 0.76, "conduction_offset_eV": -1.35, "work_of_separation_J_per_m2": 0.79, "shortest_distance_across_A": 2.16, "interface_dipole_eV": 1.53, "alignment": "straddling (type I), with the lower conduction edge in HfO₂ and the higher valence edge in HfO₂"}, "standard_errors": {}, "definitions": {"valence_offset_eV": "The film's valence edge less the substrate's.", "conduction_offset_eV": "The film's conduction edge less the substrate's.", "work_of_separation_J_per_m2": "The energy to part the interface into two relaxed slabs, with the film still strained.", "shortest_distance_across_A": "The shortest distance between an atom of the substrate and one of the film.", "interface_dipole_eV": "How far joining raises the film's levels against the substrate's, from where a common vacuum level puts them."}, "search": ["the learned potential PET-MAD, with D3's dispersion, relaxed 32 placings, and has a work of separation of 0.82 J/m² for this one", "Ca₅P₃O₁₂F ends, before relaxing and in one cell of its face, in Ca, O₃ at 0.5 Å, Ca₃P₃O₆F at 1.7 Å, O₃ at 3.0 Å (the cut goes through a plane of Ca₂, and leaves it partly filled, with Ca)", "HfO₂ ends, before relaxing and in one cell of its face, in O, Hf at 0.7 Å, O at 1.5 Å, O at 2.9 Å"], "other_endings": [], "bonding": "shortest distance across 2.16 Å (Hf–O, the film's atom first); contacts within 1.17 times their covalent radii and 0.7 Å of both atoms' shortest: Hf–O 4.0 per nm² at 2.16 Å, O–Ca 8.0 per nm² at 2.40–2.56 Å, Hf–Ca 1.3 per nm² at 2.75 Å", "structure": {"cell_A": [[9.32, 0.0, 0.0], [-4.66, 8.071, 0.0], [0.0, 0.0, 56.0]], "symbols": "Ca O O O Ca Ca Ca P P P O O O O O O F O O O Ca Ca O O O Ca Ca Ca P P P O O O O O O F O O O Ca Ca O O O Ca Ca Ca P P P O O O O O O F O O O Ca Ca O O O Ca Ca Ca P P P O O O O O O F O O O Ca Ca O O O Ca Ca Ca P P P O O O O O O F O O O Ca Ca O O O Ca Ca Ca P P P O O O O O O F O O O Ca O Hf O O Hf O O Hf O O Hf O O Hf O O Hf O O Hf O O Hf O O Hf O O Hf O O Hf O O Hf O O Hf O O Hf O O Hf O O Hf O O Hf O O Hf O O Hf O O Hf O O Hf O O Hf O O Hf O O Hf O O Hf O O Hf O O Hf O O Hf O O Hf O O Hf O O Hf O O Hf O O Hf O O Hf O O Hf O O Hf O O Hf O O Hf O O Hf O O Hf O O Hf O O Hf O O Hf O O Hf O O Hf O O Hf O O Hf O O Hf O O Hf O", "substrate_atoms": 126, "positions_from_the_learned_potential_A": [[-0.0, 5.38, 7.56], [1.78, 7.11, 7.71], [0.6, 2.98, 7.71], [-2.39, 6.06, 7.71], [3.58, 6.06, 9.05], [2.27, 0.08, 9.05], [8.11, 1.94, 9.05], [-2.68, 5.19, 8.95], [1.51, 3.16, 8.95], [1.17, 7.8, 8.95], [2.84, 2.43, 8.86], [5.79, 1.25, 8.86], [5.34, 4.39, 8.86], [-0.25, 7.18, 9.12], [-1.43, 4.27, 9.12], [1.67, 4.7, 9.11], [9.32, 0.0, 8.82], [0.73, 2.65, 10.19], [-2.73, 6.12, 10.19], [1.99, 7.37, 10.19], [4.66, 2.69, 10.44], [0.0, 5.38, 10.78], [3.88, 5.35, 11.18], [7.36, 2.03, 11.18], [2.74, 0.69, 11.18], [1.09, 2.0, 12.4], [2.38, 8.01, 12.4], [-3.47, 6.12, 12.4], [7.32, 2.97, 12.4], [3.09, 4.85, 12.4], [3.57, 0.25, 12.4], [1.67, 5.43, 12.42], [-0.88, 6.8, 12.41], [-0.79, 3.91, 12.41], [4.92, 1.0, 12.35], [6.0, 3.76, 12.35], [3.06, 3.31, 12.35], [-4.66, 8.07, 12.43], [2.78, 0.69, 13.64], [3.87, 5.31, 13.64], [7.33, 2.06, 13.64], [0.0, 5.38, 14.11], [4.66, 2.69, 14.12], [1.88, 7.38, 14.6], [0.79, 2.76, 14.6], [-2.67, 6.01, 14.6], [3.57, 6.06, 15.83], [2.28, 0.06, 15.83], [8.13, 1.95, 15.83], [-2.66, 5.1, 15.83], [1.58, 3.22, 15.83], [1.09, 7.83, 15.83], [2.99, 2.63, 15.83], [5.54, 1.28, 15.83], [5.44, 4.16, 15.83], [-0.27, 7.09, 15.83], [-1.34, 4.3, 15.83], [1.61, 4.76, 15.83], [0.0, 0.0, 15.83], [0.79, 2.76, 17.07], [-2.67, 6.01, 17.07], [1.88, 7.38, 17.07], [4.66, 2.69, 17.54], [0.0, 5.38, 17.55], [3.87, 5.31, 18.03], [7.33, 2.06, 18.03], [2.78, 0.69, 18.03], [1.09, 2.01, 19.26], [2.38, 8.01, 19.26], [-3.47, 6.12, 19.26], [7.32, 2.97, 19.26], [3.08, 4.85, 19.26], [3.57, 0.24, 19.26], [1.67, 5.44, 19.26], [-0.88, 6.79, 19.26], [-0.78, 3.91, 19.26], [4.93, 0.98, 19.26], [6.0, 3.77, 19.26], [3.05, 3.31, 19.26], [0.0, 0.0, 19.26], [2.78, 0.69, 20.5], [3.87, 5.31, 20.5], [7.33, 2.06, 20.5], [0.0, 5.38, 20.97], [4.66, 2.69, 20.98], [1.88, 7.38, 21.45], [0.79, 2.76, 21.45], [-2.67, 6.01, 21.45], [3.57, 6.08, 22.69], [2.27, 0.06, 22.68], [8.13, 1.94, 22.69], [-2.66, 5.1, 22.7], [1.58, 3.22, 22.7], [1.09, 7.83, 22.7], [3.01, 2.65, 22.68], [5.53, 1.28, 22.68], [5.45, 4.15, 22.68], [-0.27, 7.08, 22.71], [-1.34, 4.31, 22.72], [1.6, 4.76, 22.72], [9.32, 0.0, 22.62], [0.81, 2.71, 23.92], [-2.72, 6.02, 23.92], [1.9, 7.4, 23.93], [4.66, 2.69, 24.34], [0.01, 5.38, 24.51], [3.95, 5.29, 24.86], [7.27, 2.0, 24.86], [2.77, 0.78, 24.85], [1.02, 2.05, 26.17], [2.37, 7.93, 26.18], [-3.39, 6.16, 26.18], [7.43, 2.92, 26.08], [3.08, 4.98, 26.08], [3.47, 0.18, 26.07], [1.71, 5.62, 26.07], [-1.05, 6.75, 26.06], [-0.65, 3.78, 26.07], [4.85, 0.89, 26.16], [6.13, 3.76, 26.16], [3.0, 3.44, 26.16], [4.66, 8.07, 26.0], [2.52, 0.57, 27.27], [3.89, 5.6, 27.28], [7.57, 1.9, 27.28], [4.66, 2.69, 27.49], [5.32, 4.62, 48.44], [-2.01, 5.0, 47.62], [6.65, 3.08, 46.87], [-2.0, 5.0, 45.46], [6.65, 3.07, 44.7], [5.32, 4.62, 43.95], [6.65, 3.08, 42.49], [5.32, 4.61, 41.74], [-2.0, 5.0, 40.99], [5.32, 4.61, 39.54], [-2.0, 5.0, 38.79], [6.65, 3.08, 38.04], [-2.0, 5.0, 36.58], [6.65, 3.08, 35.84], [5.32, 4.61, 35.09], [6.66, 3.12, 33.56], [5.25, 4.72, 32.87], [-1.94, 5.02, 31.96], [5.15, 4.83, 30.69], [-2.03, 5.03, 29.9], [6.35, 3.25, 29.1], [5.98, 1.16, 48.44], [7.98, 1.54, 47.62], [2.65, 7.69, 46.87], [7.98, 1.54, 45.46], [2.65, 7.69, 44.7], [5.98, 1.16, 43.95], [2.66, 7.69, 42.49], [5.98, 1.16, 41.74], [7.98, 1.54, 40.99], [5.98, 1.16, 39.54], [7.98, 1.54, 38.79], [2.66, 7.69, 38.04], [7.98, 1.54, 36.58], [2.66, 7.69, 35.84], [5.98, 1.16, 35.09], [2.51, 7.66, 33.69], [6.1, 1.16, 32.87], [8.11, 1.45, 32.31], [6.25, 1.2, 30.69], [7.95, 1.57, 29.37], [2.4, 7.67, 28.69], [2.66, 2.31, 48.44], [4.65, 2.69, 47.62], [3.99, 0.77, 46.87], [4.65, 2.69, 45.46], [3.98, 0.77, 44.7], [2.65, 2.31, 43.95], [3.99, 0.77, 42.49], [2.66, 2.31, 41.74], [4.65, 2.69, 40.99], [2.66, 2.31, 39.54], [4.65, 2.69, 38.79], [3.99, 0.77, 38.04], [4.65, 2.69, 36.58], [3.99, 0.77, 35.84], [2.66, 2.31, 35.09], [4.02, 0.74, 33.56], [2.6, 2.2, 32.87], [4.66, 2.69, 32.19], [2.56, 2.05, 30.69], [4.65, 2.69, 30.23], [4.28, 0.94, 29.1], [1.99, 5.77, 48.44], [3.98, 6.15, 47.62], [3.32, 4.23, 46.87], [3.99, 6.15, 45.46], [3.32, 4.23, 44.7], [1.99, 5.77, 43.95], [3.32, 4.23, 42.49], [1.99, 5.77, 41.74], [3.99, 6.15, 40.99], [1.99, 5.77, 39.54], [3.99, 6.15, 38.79], [3.32, 4.23, 38.04], [3.99, 6.15, 36.58], [3.32, 4.23, 35.84], [1.99, 5.77, 35.09], [3.28, 4.22, 33.56], [2.02, 5.77, 32.85], [4.0, 6.31, 32.31], [2.24, 5.8, 30.5], [3.97, 6.1, 29.37], [3.32, 3.88, 29.1], [-1.34, 6.92, 48.44], [0.65, 7.31, 47.62], [-0.01, 5.39, 46.87], [0.66, 7.31, 45.46], [-0.01, 5.38, 44.7], [-1.34, 6.92, 43.95], [-0.01, 5.38, 42.49], [-1.34, 6.92, 41.74], [0.66, 7.31, 40.99], [-1.34, 6.92, 39.54], [0.66, 7.31, 38.79], [-0.01, 5.38, 38.04], [0.66, 7.31, 36.58], [-0.01, 5.38, 35.84], [-1.34, 6.92, 35.09], [-0.01, 5.38, 33.61], [-1.35, 6.94, 32.84], [0.65, 7.24, 31.96], [-1.49, 7.12, 30.51], [0.7, 7.31, 29.9], [-0.0, 5.38, 29.27], [9.31, 0.0, 48.44], [1.98, 0.39, 47.62], [-3.34, 6.54, 46.87], [1.99, 0.39, 45.46], [-3.34, 6.53, 44.7], [9.31, 0.0, 43.95], [-3.34, 6.54, 42.49], [9.31, 0.0, 41.74], [1.99, 0.39, 40.99], [9.31, 0.0, 39.54], [1.99, 0.39, 38.79], [-3.34, 6.54, 38.04], [1.99, 0.39, 36.58], [-3.34, 6.54, 35.84], [9.31, 0.0, 35.09], [-3.24, 6.42, 33.68], [9.31, 0.0, 33.02], [1.85, 0.32, 32.32], [4.65, 8.07, 29.94], [2.05, 0.39, 29.36], [-3.18, 6.33, 28.69], [-0.67, 3.46, 48.44], [1.32, 3.85, 47.62], [0.66, 1.93, 46.87], [1.32, 3.85, 45.46], [0.65, 1.92, 44.7], [-0.67, 3.46, 43.95], [0.66, 1.92, 42.49], [-0.67, 3.46, 41.74], [1.32, 3.85, 40.99], [-0.67, 3.46, 39.54], [1.32, 3.85, 38.79], [0.66, 1.92, 38.04], [1.32, 3.85, 36.58], [0.66, 1.92, 35.84], [-0.67, 3.46, 35.09], [0.71, 2.07, 33.69], [-0.68, 3.44, 32.85], [1.28, 3.89, 31.96], [-0.76, 3.23, 30.49], [1.32, 3.8, 29.9], [0.78, 2.14, 28.69]], "relaxed_positions_A": [[-0.0, 5.38, 7.56], [1.78, 7.11, 7.71], [0.6, 2.98, 7.71], [-2.39, 6.06, 7.71], [3.58, 6.06, 9.05], [2.27, 0.08, 9.05], [8.11, 1.94, 9.05], [-2.68, 5.19, 8.95], [1.51, 3.16, 8.95], [1.17, 7.8, 8.95], [2.84, 2.43, 8.86], [5.79, 1.25, 8.86], [5.34, 4.39, 8.86], [-0.25, 7.18, 9.12], [-1.43, 4.27, 9.12], [1.67, 4.7, 9.11], [9.32, 0.0, 8.82], [0.73, 2.65, 10.19], [-2.73, 6.12, 10.19], [1.99, 7.37, 10.19], [4.66, 2.69, 10.44], [0.0, 5.38, 10.78], [3.88, 5.35, 11.18], [7.36, 2.03, 11.18], [2.74, 0.69, 11.18], [1.09, 2.0, 12.4], [2.38, 8.01, 12.4], [-3.47, 6.12, 12.4], [7.32, 2.97, 12.4], [3.09, 4.85, 12.4], [3.57, 0.25, 12.4], [1.67, 5.43, 12.42], [-0.88, 6.8, 12.41], [-0.79, 3.91, 12.41], [4.92, 1.0, 12.35], [6.0, 3.76, 12.35], [3.06, 3.31, 12.35], [-4.66, 8.07, 12.43], [2.78, 0.69, 13.64], [3.87, 5.31, 13.64], [7.33, 2.06, 13.64], [0.0, 5.38, 14.11], [4.66, 2.69, 14.12], [1.88, 7.38, 14.6], [0.79, 2.76, 14.6], [-2.67, 6.01, 14.6], [3.57, 6.06, 15.83], [2.28, 0.06, 15.83], [8.13, 1.95, 15.83], [-2.66, 5.1, 15.83], [1.58, 3.22, 15.83], [1.09, 7.83, 15.83], [2.99, 2.63, 15.83], [5.54, 1.28, 15.83], [5.44, 4.16, 15.83], [-0.27, 7.09, 15.83], [-1.34, 4.3, 15.83], [1.61, 4.76, 15.83], [0.0, 0.0, 15.83], [0.79, 2.76, 17.07], [-2.67, 6.01, 17.07], [1.88, 7.38, 17.07], [4.66, 2.69, 17.54], [0.0, 5.38, 17.55], [3.87, 5.31, 18.03], [7.33, 2.06, 18.03], [2.78, 0.69, 18.03], [1.09, 2.01, 19.26], [2.38, 8.01, 19.26], [-3.47, 6.12, 19.26], [7.32, 2.97, 19.26], [3.08, 4.85, 19.26], [3.57, 0.24, 19.26], [1.67, 5.44, 19.26], [-0.88, 6.79, 19.26], [-0.78, 3.91, 19.26], [4.93, 0.98, 19.26], [6.0, 3.77, 19.26], [3.05, 3.31, 19.26], [0.0, 0.0, 19.26], [2.78, 0.69, 20.5], [3.87, 5.31, 20.5], [7.33, 2.06, 20.5], [0.0, 5.38, 20.97], [4.66, 2.69, 20.98], [1.88, 7.38, 21.45], [0.79, 2.76, 21.45], [-2.67, 6.01, 21.45], [3.57, 6.08, 22.68], [2.27, 0.05, 22.68], [8.14, 1.94, 22.68], [-2.66, 5.1, 22.7], [1.57, 3.22, 22.7], [1.09, 7.83, 22.7], [3.0, 2.65, 22.68], [5.53, 1.28, 22.68], [5.45, 4.15, 22.68], [-0.26, 7.08, 22.72], [-1.34, 4.31, 22.72], [1.6, 4.76, 22.72], [9.32, 0.0, 22.62], [0.8, 2.71, 23.93], [-2.71, 6.02, 23.93], [1.91, 7.41, 23.93], [4.66, 2.69, 24.34], [0.0, 5.38, 24.5], [3.96, 5.29, 24.86], [7.26, 2.0, 24.86], [2.77, 0.79, 24.86], [1.03, 2.05, 26.16], [2.37, 7.94, 26.17], [-3.4, 6.16, 26.17], [7.43, 2.91, 26.08], [3.08, 4.98, 26.08], [3.47, 0.18, 26.08], [1.72, 5.62, 26.07], [-1.07, 6.75, 26.06], [-0.65, 3.77, 26.07], [4.84, 0.89, 26.17], [6.13, 3.75, 26.17], [3.0, 3.44, 26.17], [4.66, 8.07, 26.02], [2.52, 0.57, 27.28], [3.89, 5.6, 27.28], [7.56, 1.9, 27.29], [4.66, 2.69, 27.5], [5.32, 4.61, 48.44], [-2.01, 5.0, 47.62], [6.65, 3.08, 46.87], [-2.0, 5.0, 45.47], [6.65, 3.07, 44.71], [5.32, 4.61, 43.96], [6.65, 3.08, 42.49], [5.32, 4.61, 41.74], [-2.0, 5.0, 40.99], [5.32, 4.61, 39.54], [-2.0, 5.0, 38.79], [6.65, 3.08, 38.04], [-2.0, 5.0, 36.59], [6.65, 3.08, 35.84], [5.32, 4.61, 35.09], [6.66, 3.12, 33.57], [5.26, 4.71, 32.87], [-1.94, 5.01, 31.97], [5.16, 4.82, 30.7], [-2.03, 5.02, 29.91], [6.36, 3.24, 29.11], [5.99, 1.16, 48.44], [7.98, 1.54, 47.62], [2.66, 7.69, 46.87], [7.98, 1.54, 45.47], [2.65, 7.68, 44.71], [5.99, 1.16, 43.96], [2.66, 7.69, 42.49], [5.99, 1.15, 41.74], [7.98, 1.54, 40.99], [5.99, 1.15, 39.54], [7.98, 1.54, 38.79], [2.66, 7.69, 38.04], [7.98, 1.54, 36.59], [2.66, 7.69, 35.84], [5.99, 1.15, 35.09], [2.52, 7.66, 33.69], [6.1, 1.16, 32.87], [8.11, 1.46, 32.31], [6.24, 1.19, 30.7], [7.96, 1.58, 29.38], [2.42, 7.67, 28.71], [2.66, 2.31, 48.44], [4.65, 2.69, 47.62], [3.99, 0.77, 46.87], [4.65, 2.69, 45.47], [3.99, 0.77, 44.71], [2.66, 2.31, 43.96], [3.99, 0.77, 42.49], [2.66, 2.31, 41.74], [4.66, 2.69, 40.99], [2.66, 2.31, 39.54], [4.66, 2.69, 38.79], [3.99, 0.77, 38.04], [4.66, 2.69, 36.59], [3.99, 0.77, 35.84], [2.66, 2.31, 35.09], [4.02, 0.74, 33.56], [2.6, 2.2, 32.87], [4.66, 2.69, 32.2], [2.57, 2.07, 30.7], [4.65, 2.69, 30.25], [4.28, 0.94, 29.11], [1.99, 5.77, 48.44], [3.98, 6.15, 47.62], [3.32, 4.23, 46.87], [3.99, 6.15, 45.47], [3.32, 4.23, 44.71], [1.99, 5.77, 43.96], [3.32, 4.23, 42.49], [1.99, 5.77, 41.74], [3.99, 6.15, 40.99], [1.99, 5.77, 39.54], [3.99, 6.15, 38.79], [3.32, 4.23, 38.04], [3.99, 6.15, 36.59], [3.32, 4.23, 35.84], [1.99, 5.77, 35.09], [3.28, 4.21, 33.57], [2.02, 5.77, 32.85], [3.99, 6.3, 32.31], [2.24, 5.8, 30.51], [3.97, 6.11, 29.38], [3.32, 3.89, 29.11], [-1.34, 6.92, 48.44], [0.66, 7.3, 47.62], [-0.01, 5.38, 46.87], [0.66, 7.3, 45.47], [-0.01, 5.38, 44.71], [-1.34, 6.92, 43.96], [-0.0, 5.38, 42.49], [-1.34, 6.92, 41.74], [0.66, 7.3, 40.99], [-1.34, 6.92, 39.54], [0.66, 7.3, 38.79], [-0.0, 5.38, 38.04], [0.66, 7.3, 36.59], [-0.0, 5.38, 35.84], [-1.34, 6.92, 35.09], [-0.0, 5.38, 33.62], [-1.35, 6.94, 32.84], [0.65, 7.24, 31.97], [-1.48, 7.11, 30.51], [0.7, 7.31, 29.91], [-0.0, 5.38, 29.28], [9.32, 0.0, 48.44], [1.99, 0.39, 47.62], [-3.33, 6.54, 46.87], [1.99, 0.39, 45.47], [-3.34, 6.53, 44.71], [9.31, 0.0, 43.96], [-3.33, 6.53, 42.49], [9.32, 0.0, 41.74], [1.99, 0.38, 40.99], [9.32, 0.0, 39.54], [1.99, 0.38, 38.79], [-3.33, 6.53, 38.04], [1.99, 0.38, 36.59], [-3.33, 6.53, 35.84], [9.32, 0.0, 35.09], [-3.24, 6.42, 33.68], [9.32, 0.0, 33.0], [1.86, 0.32, 32.31], [4.66, 8.07, 30.0], [2.04, 0.39, 29.38], [-3.2, 6.34, 28.71], [-0.67, 3.46, 48.44], [1.32, 3.84, 47.62], [0.66, 1.92, 46.87], [1.33, 3.85, 45.47], [0.66, 1.92, 44.71], [-0.67, 3.46, 43.96], [0.66, 1.92, 42.49], [-0.67, 3.46, 41.74], [1.33, 3.84, 40.99], [-0.67, 3.46, 39.54], [1.33, 3.84, 38.79], [0.66, 1.92, 38.04], [1.33, 3.84, 36.59], [0.66, 1.92, 35.84], [-0.67, 3.46, 35.09], [0.71, 2.06, 33.69], [-0.68, 3.44, 32.85], [1.28, 3.89, 31.97], [-0.76, 3.23, 30.51], [1.32, 3.8, 29.91], [0.77, 2.13, 28.71]], "largest_force_eV_per_A": 0.022}, "notes_on_the_results": {"warnings": ["Ca₅P₃O₁₂F's bare levels, and so the dipole, are those of its partly filled plane, and may be far from a real surface's. So may the line-up, where the crystals hardly bond."]}, "run_times": ["structure search with the learned potential PET-MAD and D3 (273 atoms): 1,038 s on 16 vCPUs (Intel Xeon).", "r²SCAN+rVV10 potentials and edges of a bulk crystal in our DFT code, 2 runs (3 to 42 atoms): 7 to 20 s each on 16 vCPUs (AMD EPYC, Intel Xeon).", "HSE06 band edges of a bulk crystal in our DFT code (42 atoms): 17 s on 60 vCPUs (AMD EPYC).", "HSE06 band edges of a bulk crystal in our DFT code (3 atoms): 8 s on 16 vCPUs (Intel Xeon).", "r²SCAN+rVV10 relaxation of a slab in our DFT code, 3 runs (126 to 273 atoms): 53 to 814 s each on 16 vCPUs (AMD EPYC).", "r²SCAN+rVV10 single point of a slab in our DFT code (273 atoms): 448 s on 60 vCPUs (Intel Xeon).", "r²SCAN+rVV10 single point of a slab in our DFT code, 2 runs (126 to 147 atoms): 106 to 207 s each on 16 vCPUs (AMD EPYC)."]}